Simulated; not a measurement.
{"subject": "Diffusion of S along the Σ9 (114)[1-10] symmetric tilt boundary of Cu (fcc)", "series": ["Solutes and the host's own atoms diffusing along the Σ9 (114)[1-10] symmetric tilt boundary of Cu (fcc), in which the moving element changes", "Diffusion of S along grain boundaries of Cu (fcc), in which the boundary changes", "Diffusion of S along the Σ9 (114)[1-10] symmetric tilt boundary of metals, in which the host changes"], "method": "Plane-wave PAW r²SCAN, at a cutoff of 450 eV, with no spin–orbit coupling, zero-point energy, tunnelling or entropy. The periodic cell has 216 sites and one defect, 10.1 Å from its images. Its size is fixed, as are the atoms at its second boundary, 11.5 Å away. The perfect crystal's cell has 108 sites, and meshes that are about as dense. A learned potential proposed the defect's forms and the hops between them, some of several atoms at once, within about 4.5 Å of the boundary. An optimiser of ours then relaxed on r²SCAN's forces the forms that might be lowest, and the forms and saddles of the lowest routes, aiming at 0.03 eV/Å, on 4 k-points and with a Gaussian smearing of 0.25 eV. Those runs had no spin. It passed by those of the host's hops that the potential, corrected by the case's DFT results, put about 0.3 eV or more under their route's top. Hops in which atoms pass from site to site in a ring round the cell were left out. Each relaxed hop was traced from end to end, in steps that move no atom by more than about 1 Å, so a short one may have no points but its ends and its top. No frequencies were calculated. Each energy is a single point on 24 k-points, with a search for lower electronic states, extrapolated from a smearing of 0.15 eV. There the program solves a few k-points and interpolates to the rest, and the search's trials take a coarser mesh. The other methods are such single points on r²SCAN's deciding structures, on 24 k-points, scaled to their own volume of Cu: PBEsol (360 eV, lengths × 0.9964) and RPBE (360 eV, lengths × 1.0269). Lengths, charges and moments are r²SCAN's. A route is a chain of hops that carries S on without end, at least partly along the named direction, and its migration barrier is its highest point over that defect's lowest form. A guest and its vacancy or extra atom travel together, within about half the cell's width, so routes on which they part are left out. Each activation energy counts from the lowest state in its own cell, so where the boundary binds the mover it can have a higher one than the crystal and still carry more. An activation energy adds the cost of forming that defect from the lowest state of S in the same cell, with the host's atoms taken from or given to the perfect crystal.", "known_errors": "In random cases without a gap, a second search, twice as hard and on another potential, changed the easiest direction's value by 0.03 eV on average (2% of the mean value), and by over 0.1 eV in 4 of 32, and the other direction's by 0.02 eV on average (1% of the mean value), and by over 0.1 eV in 3 of 32. In tests, mostly of metals' grain boundaries, a new search in a cell of about twice the area changed the easiest direction's value by 0.15 eV on average (8% of the mean value), and by over 0.1 eV in 7 of 12, and the other direction's by 0.13 eV on average (6% of the mean value), and by over 0.1 eV in 3 of 11. One ordered boundary or interface at 0 K isn't a real one, which is more disordered and has many routes.", "lab_check": "This sort missed its lab check, of activation energies in metals. Differences between guests in one metal were off by 0.41 eV, or 148% of their measured size. Differences between metals' self-diffusion were off by 0.50 eV, or 54% of their measured size. Most guests' measurements are of the triple product, which includes segregation, and were compared with the route's top over the guest in the perfect crystal. The median of three of our higher-energy boundaries stood for a polycrystal. Each was taken in its easiest direction, though a real polycrystal needs the harder ones too.", "clean_boundary": {"method": "r²SCAN", "crystal": "fcc", "sigma": 9, "disorientation_deg": 38.94, "energy_J_m2": 0.664, "excess_volume_A": 0.12, "work_of_separation_J_m2": 3.12, "roomiest_hole_radius_A": 1.9, "roomiest_hole_radius_in_the_bulk_A": 1.79, "repeat_in_coincidence_cells": 1, "found_by": "A search of 12,279 trials on interatomic potentials, ranked by the learned PET-MAD, varied the grains' slide, the boundary's number of atoms and its repeat, at the crystal's composition. r²SCAN relaxed the lowest candidates, and this is the lowest of those that ended soundly, or the simplest that ties with it."}, "in_the_perfect_crystal": [{"defect": "S on a site", "searched": {"PET-MAD": {"starts": 5, "forms": 1}, "r²SCAN": {"forms": 1}}, "forms": [{"form": "A", "S": {"neighbours_A": {"Cu": [2.55, 2.55, 2.55, 2.56, 2.56, 2.56, 2.56, 2.56, 2.57, 2.57, 2.57, 2.57]}, "next_atom_beyond_those_A": 3.59, "Voronoi_volume_A3": 11.9, "from_the_nearest_Cu_site_A": 0.01, "Bader_charge_e": -0.75}, "over_the_lowest_form_eV": {"r²SCAN": 0.0}}], "lowest_form_over_the_lowest_state_of_S_here_eV": {"r²SCAN": 0.0, "PBEsol": 0.0, "RPBE": 0.0}}, {"defect": "S in place of Cu, with one Cu vacancy", "searched": {"PET-MAD": {"starts": 20, "forms": 5, "paths": 9}, "r²SCAN": {"forms": 1, "paths": 2}}, "forms": [{"form": "A", "S": {"neighbours_A": {"Cu": [2.4, 2.4, 2.41, 2.41, 2.55, 2.58, 2.7, 2.71, 2.72, 2.72, 2.81]}, "next_atom_beyond_those_A": 3.39, "Voronoi_volume_A3": 13.1, "from_the_nearest_Cu_site_A": 0.29, "Bader_charge_e": -0.74}, "emptiest_Cu_site_before_it_was_emptied": {"neighbours_A": {"Cu": [2.53, 2.53, 2.53, 2.53, 2.53, 2.53, 2.53, 2.53, 2.53, 2.53, 2.53, 2.53]}, "next_atom_beyond_those_A": 3.58, "Voronoi_volume_A3": 11.4}, "nearest_atom_to_that_site_now_A": 2.24, "S_to_that_A": 2.24, "over_the_lowest_form_eV": {"r²SCAN": 0.0}}], "lowest_form_over_the_lowest_state_of_S_here_eV": {"r²SCAN": 0.73, "PBEsol": 0.87, "RPBE": 0.64}, "main_hops": [{"hop": 1, "between_forms": ["A", "A"], "atoms_that_move_A": [["S", 1.96]], "S_at_the_top": {"neighbours_A": {"Cu": [2.25, 2.26, 2.29, 2.29]}, "next_atom_beyond_those_A": 2.73, "Voronoi_volume_A3": 14.4, "Bader_charge_e": -0.71}, "top_over_its_two_ends_eV": {"r²SCAN": [0.2, 0.2]}, "top_over_the_lowest_form_eV": {"r²SCAN": 0.2}}, {"hop": 2, "between_forms": ["A", "A"], "atoms_that_move_A": [["Cu", 2.5]], "Cu_at_the_top": {"neighbours_A": {"S": [2.25], "Cu": [2.34, 2.36, 2.36, 2.75, 2.75, 2.75, 2.76]}, "next_atom_beyond_those_A": 3.29, "Voronoi_volume_A3": 14.5, "Bader_charge_e": 0.2}, "top_over_its_two_ends_eV": {"r²SCAN": [0.74, 0.74]}, "top_over_the_lowest_form_eV": {"r²SCAN": 0.74}}], "lowest_route_in_any_direction": {"hops_in_a_repeat": 4, "repeat_A": 2.53, "highest_hop": 2, "migration_barrier_eV": {"r²SCAN": 0.74, "PBEsol": 0.74, "RPBE": 0.64}}}, {"defect": "S as an interstitial, or on a site beside an interstitial Cu atom", "not_calculated": "The learned potential put this defect's forms, and any routes that it found, over 1 eV above another's."}], "at_the_boundary": [{"defect": "S on a site", "searched": {"PET-MAD": {"starts": 27, "forms": 11}, "r²SCAN": {"forms": 3}}, "forms": [{"form": "A", "S": {"height_A": 0.59, "neighbours_A": {"Cu": [2.39, 2.39, 2.45, 2.46, 2.46, 2.46, 2.57, 2.59, 2.59, 2.6, 2.88]}, "next_atom_beyond_those_A": 3.43, "Voronoi_volume_A3": 11.8, "from_the_nearest_Cu_site_A": 0.02, "Bader_charge_e": -0.76}, "over_the_lowest_form_eV": {"r²SCAN": 0.0}}], "lowest_form_over_the_lowest_state_of_S_here_eV": {"r²SCAN": 0.0, "PBEsol": 0.0, "RPBE": 0.0}}, {"defect": "S in place of Cu, with one Cu vacancy", "searched": {"PET-MAD": {"starts": 275, "forms": 245, "paths": 376}, "r²SCAN": {"forms": 13, "paths": 12, "further_tops_looked_at": 10}}, "forms": [{"form": "A", "S": {"height_A": 0.63, "neighbours_A": {"Cu": [2.31, 2.37, 2.41, 2.42, 2.43, 2.49, 2.52, 2.61, 2.62, 2.95]}, "next_atom_beyond_those_A": 3.38, "Voronoi_volume_A3": 12.3, "from_the_nearest_Cu_site_A": 0.1, "Bader_charge_e": -0.77}, "emptiest_Cu_site_before_it_was_emptied": {"height_A": 0.6, "neighbours_A": {"Cu": [2.43, 2.43, 2.44, 2.46, 2.47, 2.47, 2.53, 2.53, 2.53, 2.53, 2.74]}, "next_atom_beyond_those_A": 3.39, "Voronoi_volume_A3": 11.6}, "nearest_atom_to_that_site_now_A": 2.31, "S_to_that_A": 2.46, "over_the_lowest_form_eV": {"r²SCAN": 0.0}}, {"form": "B", "S": {"height_A": 1.14, "neighbours_A": {"Cu": [2.26, 2.3, 2.35, 2.36, 2.37, 2.37, 2.39]}, "next_atom_beyond_those_A": 3.31, "Voronoi_volume_A3": 13.2, "from_the_nearest_Cu_site_A": 1.38, "Bader_charge_e": -0.75}, "emptiest_Cu_site_before_it_was_emptied": {"height_A": 0.6, "neighbours_A": {"Cu": [2.43, 2.43, 2.44, 2.46, 2.47, 2.47, 2.53, 2.53, 2.53, 2.53, 2.74]}, "next_atom_beyond_those_A": 3.39, "Voronoi_volume_A3": 11.6}, "nearest_atom_to_that_site_now_A": 1.38, "S_to_that_A": 1.38, "over_the_lowest_form_eV": {"r²SCAN": 0.01}}, {"form": "C", "S": {"height_A": 0.57, "neighbours_A": {"Cu": [2.35, 2.35, 2.38, 2.41, 2.42, 2.58, 2.59, 2.68, 2.68, 2.83]}, "next_atom_beyond_those_A": 3.49, "Voronoi_volume_A3": 12.7, "from_the_nearest_Cu_site_A": 0.09, "Bader_charge_e": -0.75}, "emptiest_Cu_site_before_it_was_emptied": {"height_A": 2.15, "neighbours_A": {"Cu": [2.44, 2.44, 2.45, 2.49, 2.49, 2.51, 2.51, 2.53, 2.53, 2.53, 2.53]}, "next_atom_beyond_those_A": 3.38, "Voronoi_volume_A3": 11.5}, "nearest_atom_to_that_site_now_A": 2.32, "S_to_that_A": 2.4, "over_the_lowest_form_eV": {"r²SCAN": 0.03}}, {"form": "D", "S": {"height_A": 0.53, "neighbours_A": {"Cu": [2.32, 2.33, 2.42, 2.48, 2.5, 2.51, 2.55, 2.67, 2.77, 2.85]}, "next_atom_beyond_those_A": 3.39, "Voronoi_volume_A3": 13.0, "from_the_nearest_Cu_site_A": 0.19, "Bader_charge_e": -0.75}, "emptiest_Cu_site_before_it_was_emptied": {"height_A": 1.02, "neighbours_A": {"Cu": [2.43, 2.43, 2.44, 2.5, 2.5, 2.53, 2.53, 2.62, 2.62, 2.65, 2.65, 2.68]}, "next_atom_beyond_those_A": 3.46, "Voronoi_volume_A3": 11.6}, "nearest_atom_to_that_site_now_A": 2.26, "S_to_that_A": 2.26, "over_the_lowest_form_eV": {"r²SCAN": 0.14}}, {"form": "E", "S": {"height_A": 1.22, "neighbours_A": {"Cu": [2.33, 2.36, 2.4, 2.41, 2.42, 2.43, 2.61, 2.7]}, "next_atom_beyond_those_A": 3.07, "Voronoi_volume_A3": 13.0, "from_the_nearest_Cu_site_A": 0.44, "Bader_charge_e": -0.76}, "emptiest_Cu_site_before_it_was_emptied": {"height_A": 0.6, "neighbours_A": {"Cu": [2.43, 2.43, 2.44, 2.46, 2.47, 2.47, 2.53, 2.53, 2.53, 2.53, 2.74]}, "next_atom_beyond_those_A": 3.39, "Voronoi_volume_A3": 11.6}, "nearest_atom_to_that_site_now_A": 2.32, "S_to_that_A": 2.36, "over_the_lowest_form_eV": {"r²SCAN": 0.19}}, {"form": "F", "S": {"height_A": 1.04, "neighbours_A": {"Cu": [2.42, 2.42, 2.43, 2.43, 2.54, 2.54, 2.59, 2.6, 2.73, 3.0, 3.0]}, "next_atom_beyond_those_A": 3.34, "Voronoi_volume_A3": 13.3, "from_the_nearest_Cu_site_A": 0.33, "Bader_charge_e": -0.74}, "emptiest_Cu_site_before_it_was_emptied": {"height_A": 2.15, "neighbours_A": {"Cu": [2.44, 2.44, 2.45, 2.49, 2.49, 2.51, 2.51, 2.53, 2.53, 2.53, 2.53]}, "next_atom_beyond_those_A": 3.38, "Voronoi_volume_A3": 11.5}, "nearest_atom_to_that_site_now_A": 2.14, "S_to_that_A": 2.14, "over_the_lowest_form_eV": {"r²SCAN": 0.25}}, {"form": "G", "S": {"height_A": 2.06, "neighbours_A": {"Cu": [2.41, 2.41, 2.45, 2.46, 2.52, 2.56, 2.57, 2.58, 2.61, 2.61]}, "next_atom_beyond_those_A": 3.42, "Voronoi_volume_A3": 12.9, "from_the_nearest_Cu_site_A": 0.18, "Bader_charge_e": -0.74}, "emptiest_Cu_site_before_it_was_emptied": {"height_A": 1.02, "neighbours_A": {"Cu": [2.43, 2.43, 2.44, 2.5, 2.5, 2.53, 2.53, 2.62, 2.62, 2.65, 2.65, 2.68]}, "next_atom_beyond_those_A": 3.46, "Voronoi_volume_A3": 11.6}, "nearest_atom_to_that_site_now_A": 2.27, "S_to_that_A": 2.27, "over_the_lowest_form_eV": {"r²SCAN": 0.34}}, {"form": "H", "S": {"height_A": 2.03, "neighbours_A": {"Cu": [2.34, 2.37, 2.4, 2.46, 2.5, 2.53, 2.54, 2.61, 2.62, 2.73]}, "next_atom_beyond_those_A": 3.42, "Voronoi_volume_A3": 12.5, "from_the_nearest_Cu_site_A": 0.16, "Bader_charge_e": -0.75}, "emptiest_Cu_site_before_it_was_emptied": {"height_A": 0.04, "neighbours_A": {"Cu": [2.43, 2.43, 2.47, 2.47, 2.53, 2.53, 2.53, 2.53, 2.62, 2.62, 2.65, 2.65]}, "next_atom_beyond_those_A": 3.39, "Voronoi_volume_A3": 11.5}, "nearest_atom_to_that_site_now_A": 2.33, "S_to_that_A": 2.37, "over_the_lowest_form_eV": {"r²SCAN": 0.43}}], "lowest_form_over_the_lowest_state_of_S_here_eV": {"r²SCAN": 0.49, "PBEsol": 0.61, "RPBE": 0.41}, "main_hops": [{"hop": 1, "between_forms": ["E", "D"], "atoms_that_move_A": [["S", 2.2]], "S_at_the_top": {"height_A": 0.6, "neighbours_A": {"Cu": [2.21, 2.23, 2.28, 2.34, 2.48]}, "next_atom_beyond_those_A": 2.89, "Voronoi_volume_A3": 14.3, "Bader_charge_e": -0.73}, "top_over_its_two_ends_eV": {"r²SCAN": [0.17, 0.23]}, "top_over_the_lowest_form_eV": {"r²SCAN": 0.37}}, {"hop": 2, "between_forms": ["F", "G"], "atoms_that_move_A": [["S", 1.96]], "S_at_the_top": {"height_A": 1.54, "neighbours_A": {"Cu": [2.26, 2.27, 2.35, 2.37, 2.5, 2.65]}, "next_atom_beyond_those_A": 2.92, "Voronoi_volume_A3": 14.3, "Bader_charge_e": -0.72}, "top_over_its_two_ends_eV": {"r²SCAN": [0.29, 0.2]}, "top_over_the_lowest_form_eV": {"r²SCAN": 0.53}}, {"hop": 3, "between_forms": ["D", "D"], "atoms_that_move_A": [["Cu", 2.35]], "Cu_at_the_top": {"height_A": 0.87, "neighbours_A": {"S": [2.2], "Cu": [2.37, 2.4, 2.54, 2.54, 2.68]}, "next_atom_beyond_those_A": 2.86, "Voronoi_volume_A3": 14.7, "Bader_charge_e": 0.2}, "top_over_its_two_ends_eV": {"r²SCAN": [0.48, 0.48]}, "top_over_the_lowest_form_eV": {"r²SCAN": 0.62}}, {"hop": 4, "between_forms": ["one that isn't listed", "one that isn't listed"], "atoms_that_move_A": [["Cu", 2.11]], "Cu_at_the_top": {"height_A": 1.36, "neighbours_A": {"Cu": [2.35, 2.41, 2.44, 2.46, 2.63, 2.67, 2.69, 2.91, 2.96], "S": [2.92]}, "next_atom_beyond_those_A": 3.25, "Voronoi_volume_A3": 14.5, "Bader_charge_e": 0.11}, "top_over_the_lowest_form_eV": {"r²SCAN": 0.81}}, {"hop": 5, "between_forms": ["G", "H"], "atoms_that_move_A": [["Cu", 2.58]], "Cu_at_the_top": {"height_A": 0.57, "neighbours_A": {"S": [2.23], "Cu": [2.34, 2.38, 2.45, 2.48, 2.67, 2.68, 2.7]}, "next_atom_beyond_those_A": 2.96, "Voronoi_volume_A3": 13.9, "Bader_charge_e": 0.17}, "top_over_its_two_ends_eV": {"r²SCAN": [0.53, 0.43]}, "top_over_the_lowest_form_eV": {"r²SCAN": 0.87}}], "lowest_route_along_[1-10]": {"hops_in_a_repeat": 4, "repeat_A": {"[1-10]": 2.53, "[22-1]": 0.0}, "highest_hop": 3, "migration_barrier_eV": {"r²SCAN": 0.62, "PBEsol": 0.65, "RPBE": 0.53}}, "lowest_route_along_[22-1]": {"hops_in_a_repeat": 22, "repeat_A": {"[1-10]": 2.53, "[22-1]": 10.73}, "highest_hop": 5, "migration_barrier_eV": {"r²SCAN": 0.87, "PBEsol": 0.88, "RPBE": 0.75}}}, {"defect": "S as an interstitial, or on a site beside an interstitial Cu atom", "searched": {"PET-MAD": {"starts": 168, "forms": 39, "paths": 327}, "r²SCAN": {"forms": 6, "paths": 7, "further_tops_looked_at": 16}}, "forms": [{"form": "A", "S": {"height_A": 0.82, "neighbours_A": {"Cu": [2.15, 2.17, 2.18, 2.23, 2.24, 2.45]}, "next_atom_beyond_those_A": 2.78, "Voronoi_volume_A3": 10.6, "from_the_nearest_Cu_site_A": 1.3, "Bader_charge_e": -0.78}, "host_atoms_well_off_their_sites": 1, "over_the_lowest_form_eV": {"r²SCAN": 0.0}}, {"form": "B", "S": {"height_A": 2.43, "neighbours_A": {"Cu": [2.15, 2.18, 2.19, 2.22, 2.27, 2.41]}, "next_atom_beyond_those_A": 2.79, "Voronoi_volume_A3": 11.0, "from_the_nearest_Cu_site_A": 1.3, "Bader_charge_e": -0.77}, "host_atoms_well_off_their_sites": 1, "over_the_lowest_form_eV": {"r²SCAN": 0.14}}, {"form": "C", "S": {"height_A": 3.17, "neighbours_A": {"Cu": [2.07, 2.18, 2.18, 2.18, 2.18]}, "next_atom_beyond_those_A": 2.66, "Voronoi_volume_A3": 10.5, "from_the_nearest_Cu_site_A": 1.21, "Bader_charge_e": -0.78}, "host_atoms_well_off_their_sites": 1, "over_the_lowest_form_eV": {"r²SCAN": 0.28}}, {"form": "D", "S": {"height_A": 0.45, "neighbours_A": {"Cu": [2.12, 2.18, 2.18, 2.39, 2.41, 2.44, 2.47, 2.49]}, "next_atom_beyond_those_A": 2.9, "Voronoi_volume_A3": 10.4, "from_the_nearest_Cu_site_A": 1.22, "Bader_charge_e": -0.79}, "host_atoms_well_off_their_sites": 1, "over_the_lowest_form_eV": {"r²SCAN": 0.43}}, {"form": "E", "S": {"height_A": 1.74, "neighbours_A": {"Cu": [2.41, 2.42, 2.43, 2.47, 2.48, 2.5, 2.54, 2.56, 2.58, 2.6, 2.66]}, "next_atom_beyond_those_A": 3.06, "Voronoi_volume_A3": 11.6, "from_the_nearest_Cu_site_A": 0.16, "Bader_charge_e": -0.77}, "Cu_atom_farthest_off_a_site": {"height_A": 0.94, "neighbours_A": {"Cu": [2.21, 2.25, 2.25, 2.36, 2.4, 2.54, 2.6, 2.68], "S": [2.5]}, "next_atom_beyond_those_A": 2.9, "Voronoi_volume_A3": 10.8, "from_the_nearest_Cu_site_A": 1.16}, "S_to_that_A": 2.5, "host_atoms_well_off_their_sites": 2, "over_the_lowest_form_eV": {"r²SCAN": 1.18}}], "lowest_form_over_the_lowest_state_of_S_here_eV": {"r²SCAN": 0.87, "PBEsol": 0.95, "RPBE": 0.71}, "main_hops": [{"hop": 1, "between_forms": ["C", "B"], "atoms_that_move_A": [["S", 1.66], ["Cu", 0.88]], "S_at_the_top": {"height_A": 2.84, "neighbours_A": {"Cu": [2.12, 2.16, 2.3, 2.32, 2.34, 2.35, 2.6]}, "next_atom_beyond_those_A": 3.01, "Voronoi_volume_A3": 11.2, "Bader_charge_e": -0.77}, "top_over_its_two_ends_eV": {"r²SCAN": [0.07, 0.21]}, "top_over_the_lowest_form_eV": {"r²SCAN": 0.35}}, {"hop": 2, "between_forms": ["B", "D"], "atoms_that_move_A": [["S", 3.14], ["Cu", 0.98], ["Cu", 0.91]], "S_at_the_top": {"height_A": 0.76, "neighbours_A": {"Cu": [2.16, 2.19, 2.24, 2.32, 2.34, 2.48, 2.57, 2.61]}, "next_atom_beyond_those_A": 2.95, "Voronoi_volume_A3": 11.5, "Bader_charge_e": -0.75}, "top_over_its_two_ends_eV": {"r²SCAN": [1.04, 0.75]}, "top_over_the_lowest_form_eV": {"r²SCAN": 1.18}}, {"hop": 3, "between_forms": ["E", "one that isn't listed"], "atoms_that_move_A": [["Cu", 2.53], ["S", 2.2], ["Cu", 1.25], ["Cu", 0.9]], "S_at_the_top": {"height_A": 1.92, "neighbours_A": {"Cu": [2.25, 2.3, 2.34, 2.38, 2.42, 2.43, 2.53, 2.67, 2.69, 2.78]}, "next_atom_beyond_those_A": 2.98, "Voronoi_volume_A3": 11.3, "Bader_charge_e": -0.76}, "top_over_the_lowest_form_eV": {"r²SCAN": 1.24}}, {"hop": 4, "between_forms": ["E", "D"], "atoms_that_move_A": [["S", 2.5], ["Cu", 2.4], ["Cu", 1.29], ["Cu", 1.1]], "S_at_the_top": {"height_A": 1.6, "neighbours_A": {"Cu": [2.23, 2.27, 2.3, 2.33, 2.39, 2.42, 2.48, 2.62, 2.8]}, "next_atom_beyond_those_A": 2.81, "Voronoi_volume_A3": 10.9, "Bader_charge_e": -0.77}, "top_over_its_two_ends_eV": {"r²SCAN": [0.07, 0.82]}, "top_over_the_lowest_form_eV": {"r²SCAN": 1.25}}], "lowest_route_along_[1-10]": {"hops_in_a_repeat": 3, "repeat_A": {"[1-10]": 2.53, "[22-1]": 0.0}, "highest_hop": 1, "migration_barrier_eV": {"r²SCAN": 0.35, "PBEsol": 0.37, "RPBE": 0.32}}, "lowest_route_along_[22-1]": {"hops_in_a_repeat": 8, "repeat_A": {"[1-10]": 2.53, "[22-1]": 10.73}, "highest_hop": 4, "migration_barrier_eV": {"r²SCAN": 1.25, "PBEsol": 1.23, "RPBE": 1.13}}}], "result": {"in the perfect crystal": {"carried_in_r²SCAN_by": "S in place of Cu, with one Cu vacancy", "activation_energy_eV": {"r²SCAN": 1.47, "PBEsol": 1.61, "RPBE": 1.28}}, "along [1-10]": {"carried_in_r²SCAN_by": "S in place of Cu, with one Cu vacancy", "activation_energy_eV": {"r²SCAN": 1.11, "PBEsol": 1.26, "RPBE": 0.94}}, "along [22-1]": {"carried_in_r²SCAN_by": "S in place of Cu, with one Cu vacancy", "activation_energy_eV": {"r²SCAN": 1.35, "PBEsol": 1.48, "RPBE": 1.16}}, "segregation_energy_eV_negative_if_bound": {"r²SCAN": -0.51, "PBEsol": -0.49, "RPBE": -0.41}, "easiest_top_over_the_lowest_state_in_the_perfect_crystal_eV": {"r²SCAN": 0.59, "PBEsol": 0.77, "RPBE": 0.53}, "easiest_direction_less_the_perfect_crystal_eV": {"r²SCAN": -0.37, "PBEsol": -0.36, "RPBE": -0.34}, "agreement": "The methods agree on the sign. In r²SCAN, PBEsol and RPBE the activation energy is lower along the boundary. They span 0.03 eV, or 8% of the largest.", "with_the_segregation_energy_counted": {"about": "That difference plus the segregation energy is the change in the activation energy of the flux of S, while it's dilute and in equilibrium with the perfect crystal. A strongly bound one soon fills its sites, and then gains less.", "easiest_direction_less_the_perfect_crystal_eV": {"r²SCAN": -0.88, "PBEsol": -0.85, "RPBE": -0.75}, "agreement": "The methods agree on the sign. In r²SCAN, PBEsol and RPBE that flux has a lower activation energy along the boundary. They span 0.13 eV, or 15% of the largest."}, "log10_rates": {"about": "The common logarithm of (kT/h) exp(−E/kT), per second, with that activation energy as E. The prefactor is assumed, and entropies and correlation are left out, so it may be off by a few powers of ten.", "at_100_C": {"easiest direction": {"r²SCAN": -2.1, "PBEsol": -4.1, "RPBE": 0.2, "spread": 4.3}, "perfect crystal": {"r²SCAN": -7.0, "PBEsol": -8.9, "RPBE": -4.4, "spread": 4.5}}, "at_400_C": {"easiest direction": {"r²SCAN": 4.8, "PBEsol": 3.7, "RPBE": 6.1, "spread": 2.4}, "perfect crystal": {"r²SCAN": 2.1, "PBEsol": 1.1, "RPBE": 3.6, "spread": 2.5}}}}, "structures": {"of": "S in place of Cu, with one Cu vacancy, at the boundary, relaxed in r²SCAN", "cell_A": [[10.1135, 0.0, 0.0], [5.0567, 10.727, 0.0], [0.0, 0.0, 22.9923]], "boundary_at_z_A": 11.5, "symbols": "Cu Cu Cu Cu Cu Cu Cu Cu Cu Cu Cu Cu Cu Cu Cu Cu Cu Cu Cu Cu Cu Cu Cu Cu Cu Cu Cu Cu Cu Cu Cu Cu Cu Cu Cu Cu Cu Cu Cu Cu Cu Cu Cu Cu Cu Cu Cu Cu Cu Cu Cu Cu Cu Cu Cu Cu Cu Cu Cu Cu Cu Cu Cu Cu Cu Cu Cu Cu Cu Cu Cu Cu Cu Cu Cu Cu Cu Cu Cu Cu Cu Cu Cu Cu Cu Cu Cu Cu Cu Cu Cu Cu Cu Cu Cu Cu Cu Cu Cu Cu Cu Cu Cu Cu Cu Cu Cu Cu Cu Cu Cu Cu Cu Cu Cu Cu Cu Cu Cu Cu Cu Cu Cu Cu Cu Cu Cu Cu Cu Cu Cu Cu Cu Cu Cu Cu Cu Cu Cu Cu Cu Cu Cu Cu Cu Cu Cu Cu Cu Cu Cu Cu Cu Cu Cu Cu Cu Cu Cu Cu Cu Cu Cu Cu Cu Cu Cu Cu Cu Cu Cu Cu Cu Cu Cu Cu Cu Cu Cu Cu Cu Cu Cu Cu Cu Cu Cu Cu Cu Cu Cu Cu Cu Cu Cu Cu Cu Cu Cu Cu Cu Cu Cu Cu Cu Cu Cu Cu Cu Cu Cu Cu Cu Cu S", "lowest_form_A": [[0.63, 7.99, 0.04], [0.63, 4.64, 0.6], [0.63, 0.58, 1.02], [1.9, 6.6, 1.58], [0.63, 1.24, 21.41], [1.9, 5.94, 21.98], [1.9, 10.0, 22.39], [1.9, 2.62, 22.96], [3.16, 7.99, 0.04], [3.16, 4.64, 0.6], [3.16, 0.58, 1.02], [4.42, 6.6, 1.58], [3.16, 1.24, 21.41], [4.42, 5.94, 21.98], [4.42, 10.0, 22.39], [4.42, 2.62, 22.96], [5.69, 7.99, 0.04], [5.69, 4.64, 0.6], [5.69, 0.58, 1.02], [6.95, 6.6, 1.58], [5.69, 1.24, 21.41], [6.95, 5.94, 21.98], [6.95, 10.0, 22.39], [6.95, 2.62, 22.96], [8.22, 7.99, 0.04], [8.22, 4.64, 0.6], [8.22, 0.58, 1.02], [9.48, 6.6, 1.58], [8.22, 1.24, 21.41], [9.48, 5.94, 21.98], [9.48, 10.0, 22.39], [9.48, 2.62, 22.96], [1.9, 9.21, 2.02], [0.63, 2.74, 2.15], [0.63, 5.03, 3.02], [1.89, 0.83, 3.16], [0.63, 7.45, 3.58], [1.9, 3.25, 4.23], [0.63, 9.74, 4.29], [1.9, 5.71, 5.05], [0.64, 1.4, 5.26], [1.9, 8.02, 5.74], [0.64, 3.93, 6.26], [1.89, 10.33, 6.43], [0.64, 6.29, 7.2], [1.91, 2.08, 7.3], [0.63, 8.59, 7.91], [1.91, 4.47, 8.37], [0.64, 0.29, 8.48], [0.65, 2.58, 9.39], [1.9, 6.83, 9.49], [1.89, 9.46, 9.89], [0.64, 4.72, 10.51], [0.63, 8.11, 11.46], [1.94, 2.55, 11.59], [1.9, 6.09, 12.09], [1.89, 10.15, 12.51], [0.65, 4.1, 13.07], [0.64, 1.56, 13.68], [1.9, 7.98, 13.64], [1.91, 5.69, 14.51], [0.63, 9.91, 14.64], [1.91, 3.28, 15.1], [0.63, 7.48, 15.71], [1.91, 0.97, 15.84], [0.63, 5.01, 16.53], [1.9, 9.33, 16.73], [0.63, 2.69, 17.26], [1.9, 6.78, 17.73], [0.63, 0.38, 17.96], [1.9, 4.41, 18.68], [0.63, 8.63, 18.76], [1.9, 2.11, 19.42], [0.63, 6.2, 19.83], [1.9, 10.4, 19.97], [1.9, 8.11, 20.84], [0.63, 3.85, 20.98], [4.42, 9.21, 2.02], [3.16, 2.74, 2.15], [3.16, 5.03, 3.03], [4.42, 0.83, 3.16], [3.16, 7.46, 3.58], [4.43, 3.25, 4.22], [3.16, 9.75, 4.31], [4.43, 5.72, 5.04], [3.16, 1.4, 5.25], [4.43, 8.02, 5.75], [3.16, 3.93, 6.25], [4.43, 10.33, 6.46], [3.16, 6.29, 7.2], [4.43, 2.08, 7.28], [3.16, 8.59, 7.9], [4.43, 4.5, 8.36], [3.2, 0.3, 8.48], [3.2, 2.54, 9.4], [4.42, 6.83, 9.49], [4.4, 9.4, 9.86], [3.16, 4.68, 10.53], [3.16, 8.11, 11.47], [4.42, 2.61, 11.57], [4.41, 6.07, 12.09], [4.45, 10.18, 12.49], [3.16, 4.08, 13.06], [3.18, 1.54, 13.61], [4.44, 8.0, 13.62], [4.42, 5.69, 14.5], [3.18, 9.9, 14.63], [4.44, 3.28, 15.09], [3.17, 7.47, 15.71], [4.44, 0.97, 15.83], [3.17, 5.0, 16.54], [4.43, 9.32, 16.74], [3.17, 2.69, 17.26], [4.43, 6.78, 17.74], [3.16, 0.37, 17.96], [4.43, 4.41, 18.68], [3.16, 8.63, 18.76], [4.43, 2.11, 19.42], [3.16, 6.2, 19.83], [4.42, 10.4, 19.97], [4.42, 8.11, 20.84], [3.16, 3.85, 20.98], [6.95, 9.21, 2.02], [5.69, 2.74, 2.15], [5.69, 5.03, 3.03], [6.95, 0.83, 3.16], [5.69, 7.46, 3.58], [6.96, 3.25, 4.23], [5.69, 9.75, 4.32], [6.96, 5.72, 5.05], [5.69, 1.4, 5.25], [6.96, 8.03, 5.75], [5.69, 3.94, 6.25], [6.96, 10.34, 6.47], [5.69, 6.3, 7.19], [6.95, 2.09, 7.27], [5.7, 8.59, 7.91], [6.95, 4.52, 8.35], [5.69, 0.3, 8.45], [5.69, 2.59, 9.36], [6.96, 6.85, 9.49], [6.98, 9.45, 9.9], [5.69, 4.74, 10.5], [5.7, 0.68, 10.85], [5.69, 8.05, 11.44], [6.95, 2.69, 11.54], [6.96, 6.07, 12.1], [7.0, 10.26, 12.45], [5.68, 4.11, 13.06], [5.69, 1.51, 13.53], [6.96, 8.03, 13.6], [6.96, 5.7, 14.5], [5.7, 9.92, 14.64], [6.95, 3.27, 15.07], [5.7, 7.47, 15.69], [6.96, 0.97, 15.81], [5.69, 5.01, 16.53], [6.96, 9.32, 16.74], [5.7, 2.69, 17.25], [6.96, 6.78, 17.73], [5.69, 0.38, 17.96], [6.95, 4.41, 18.68], [5.69, 8.63, 18.76], [6.95, 2.11, 19.42], [5.69, 6.2, 19.83], [6.95, 10.4, 19.97], [6.95, 8.11, 20.85], [5.69, 3.85, 20.98], [9.48, 9.21, 2.02], [8.22, 2.74, 2.15], [8.22, 5.03, 3.03], [9.48, 0.83, 3.16], [8.22, 7.46, 3.58], [9.48, 3.25, 4.23], [8.22, 9.75, 4.31], [9.49, 5.71, 5.05], [8.22, 1.39, 5.26], [9.48, 8.02, 5.75], [8.22, 3.94, 6.26], [9.49, 10.34, 6.44], [8.23, 6.3, 7.21], [9.49, 2.08, 7.29], [8.22, 8.6, 7.93], [9.5, 4.49, 8.36], [8.2, 0.3, 8.43], [8.2, 2.6, 9.34], [9.49, 6.85, 9.49], [9.48, 9.48, 9.92], [8.23, 4.74, 10.5], [8.2, 0.68, 10.85], [8.22, 8.1, 11.46], [9.48, 2.68, 11.56], [9.49, 6.08, 12.09], [9.45, 10.21, 12.46], [8.23, 4.11, 13.07], [8.22, 1.52, 13.54], [9.48, 8.01, 13.62], [9.49, 5.7, 14.5], [8.22, 9.92, 14.62], [9.48, 3.28, 15.08], [8.22, 7.48, 15.69], [9.48, 0.97, 15.83], [8.22, 5.01, 16.53], [9.48, 9.33, 16.73], [8.22, 2.69, 17.25], [9.48, 6.78, 17.73], [8.22, 0.38, 17.95], [9.48, 4.41, 18.68], [8.22, 8.63, 18.77], [9.48, 2.11, 19.42], [8.22, 6.2, 19.83], [9.48, 10.4, 19.97], [9.48, 8.11, 20.84], [8.22, 3.85, 20.98], [0.7, 0.66, 10.87]], "top_of_the_easiest_route_A": [[0.63, 7.99, 0.04], [0.63, 4.64, 0.6], [0.63, 0.58, 1.02], [1.9, 6.6, 1.58], [0.63, 1.24, 21.41], [1.9, 5.94, 21.98], [1.9, 10.0, 22.39], [1.9, 2.62, 22.96], [3.16, 7.99, 0.04], [3.16, 4.64, 0.6], [3.16, 0.58, 1.02], [4.42, 6.6, 1.58], [3.16, 1.24, 21.41], [4.42, 5.94, 21.98], [4.42, 10.0, 22.39], [4.42, 2.62, 22.96], [5.69, 7.99, 0.04], [5.69, 4.64, 0.6], [5.69, 0.58, 1.02], [6.95, 6.6, 1.58], [5.69, 1.24, 21.41], [6.95, 5.94, 21.98], [6.95, 10.0, 22.39], [6.95, 2.62, 22.96], [8.22, 7.99, 0.04], [8.22, 4.64, 0.6], [8.22, 0.58, 1.02], [9.48, 6.6, 1.58], [8.22, 1.24, 21.41], [9.48, 5.94, 21.98], [9.48, 10.0, 22.39], [9.48, 2.62, 22.96], [1.9, 9.2, 2.01], [0.63, 2.74, 2.14], [0.63, 5.02, 3.02], [1.89, 0.82, 3.16], [0.63, 7.45, 3.58], [1.9, 3.25, 4.23], [0.63, 9.75, 4.3], [1.9, 5.71, 5.04], [0.64, 1.39, 5.26], [1.9, 8.02, 5.75], [0.64, 3.93, 6.26], [1.9, 10.34, 6.45], [0.64, 6.3, 7.19], [1.91, 2.07, 7.29], [0.64, 8.6, 7.93], [1.91, 4.49, 8.35], [0.64, 0.29, 8.51], [0.64, 2.63, 9.34], [1.89, 6.86, 9.48], [1.91, 9.47, 9.93], [0.64, 4.77, 10.49], [0.64, 8.09, 11.47], [1.91, 2.73, 11.57], [1.9, 6.06, 12.1], [1.91, 10.12, 12.53], [0.64, 4.12, 13.11], [0.64, 1.56, 13.68], [1.92, 7.97, 13.63], [1.9, 5.7, 14.53], [0.64, 9.88, 14.65], [1.91, 3.28, 15.11], [0.64, 7.48, 15.71], [1.92, 0.98, 15.84], [0.64, 5.0, 16.55], [1.9, 9.33, 16.74], [0.64, 2.7, 17.27], [1.9, 6.79, 17.73], [0.63, 0.38, 17.96], [1.9, 4.41, 18.69], [0.63, 8.63, 18.76], [1.9, 2.11, 19.43], [0.63, 6.21, 19.82], [1.89, 10.4, 19.97], [1.89, 8.11, 20.85], [0.63, 3.86, 20.98], [4.42, 9.21, 2.02], [3.16, 2.74, 2.14], [3.16, 5.03, 3.02], [4.42, 0.82, 3.16], [3.16, 7.46, 3.58], [4.42, 3.24, 4.22], [3.16, 9.75, 4.31], [4.43, 5.71, 5.03], [3.16, 1.39, 5.25], [4.43, 8.02, 5.74], [3.16, 3.93, 6.24], [4.43, 10.34, 6.47], [3.16, 6.29, 7.18], [4.43, 2.07, 7.28], [3.16, 8.59, 7.9], [4.43, 4.48, 8.34], [3.18, 0.29, 8.49], [3.2, 2.56, 9.38], [4.4, 6.79, 9.42], [4.43, 9.37, 9.87], [3.16, 4.73, 10.49], [3.08, 0.61, 10.98], [3.17, 8.07, 11.45], [4.42, 2.66, 11.56], [4.39, 6.03, 12.13], [3.16, 4.1, 13.1], [3.18, 1.53, 13.56], [4.46, 8.08, 13.55], [4.43, 5.72, 14.52], [3.2, 9.92, 14.62], [4.44, 3.28, 15.1], [3.18, 7.5, 15.69], [4.43, 0.97, 15.8], [3.17, 5.01, 16.54], [4.42, 9.32, 16.77], [3.17, 2.69, 17.26], [4.43, 6.79, 17.73], [3.17, 0.38, 17.96], [4.43, 4.41, 18.68], [3.15, 8.63, 18.78], [4.43, 2.11, 19.42], [3.16, 6.21, 19.83], [4.42, 10.4, 19.97], [4.42, 8.11, 20.85], [3.16, 3.86, 20.98], [6.95, 9.21, 2.02], [5.69, 2.74, 2.14], [5.69, 5.03, 3.02], [6.95, 0.82, 3.16], [5.69, 7.46, 3.57], [6.96, 3.24, 4.22], [5.69, 9.75, 4.32], [6.96, 5.71, 5.03], [5.69, 1.39, 5.25], [6.96, 8.02, 5.74], [5.69, 3.92, 6.24], [6.96, 10.34, 6.47], [5.69, 6.28, 7.16], [6.96, 2.07, 7.28], [5.7, 8.58, 7.89], [6.95, 4.48, 8.34], [5.69, 0.3, 8.48], [5.7, 2.58, 9.37], [6.99, 6.79, 9.42], [6.96, 9.37, 9.88], [5.7, 4.75, 10.51], [5.69, 0.67, 10.9], [5.7, 7.82, 11.28], [6.97, 2.66, 11.56], [7.0, 6.03, 12.13], [5.69, 9.96, 12.37], [5.69, 4.1, 13.09], [5.7, 1.49, 13.53], [6.93, 8.08, 13.54], [6.96, 5.72, 14.52], [5.7, 9.92, 14.74], [6.95, 3.28, 15.1], [5.69, 7.5, 15.68], [6.96, 0.97, 15.81], [5.69, 5.02, 16.54], [6.96, 9.32, 16.77], [5.69, 2.69, 17.25], [6.95, 6.79, 17.73], [5.69, 0.38, 17.95], [6.95, 4.41, 18.68], [5.69, 8.63, 18.78], [6.95, 2.11, 19.42], [5.69, 6.21, 19.83], [6.95, 10.4, 19.97], [6.95, 8.11, 20.85], [5.69, 3.86, 20.98], [9.48, 9.2, 2.02], [8.22, 2.74, 2.14], [8.22, 5.03, 3.02], [9.48, 0.82, 3.16], [8.22, 7.46, 3.58], [9.48, 3.25, 4.23], [8.22, 9.75, 4.31], [9.49, 5.71, 5.04], [8.22, 1.39, 5.25], [9.49, 8.02, 5.75], [8.22, 3.93, 6.25], [9.49, 10.34, 6.45], [8.23, 6.29, 7.18], [9.48, 2.07, 7.29], [8.23, 8.59, 7.9], [9.48, 4.49, 8.35], [8.2, 0.29, 8.48], [8.19, 2.57, 9.38], [9.5, 6.86, 9.48], [9.48, 9.47, 9.93], [8.23, 4.73, 10.49], [8.31, 0.61, 10.98], [8.22, 8.06, 11.45], [9.48, 2.73, 11.57], [9.49, 6.06, 12.1], [9.47, 10.12, 12.53], [8.23, 4.1, 13.1], [8.21, 1.53, 13.56], [9.47, 7.98, 13.63], [9.48, 5.7, 14.53], [8.19, 9.92, 14.62], [9.48, 3.28, 15.11], [8.2, 7.5, 15.69], [9.47, 0.98, 15.84], [8.22, 5.01, 16.54], [9.48, 9.33, 16.74], [8.21, 2.7, 17.26], [9.48, 6.79, 17.73], [8.21, 0.38, 17.96], [9.48, 4.41, 18.69], [8.22, 8.63, 18.78], [9.48, 2.11, 19.43], [8.22, 6.21, 19.83], [9.48, 10.4, 19.97], [9.48, 8.11, 20.85], [8.22, 3.86, 20.98], [0.64, 0.83, 10.86]]}, "run_times": ["search for forms and paths on the learned potential PET-MAD, 19 runs (107 to 217 atoms): 2 to 5,277 s each on 8 vCPUs (AMD EPYC, Intel Xeon).", "search for forms and paths on the learned potential PET-MAD, 2 runs (215 to 217 atoms): 2,513 to 6,642 s each on 16 vCPUs (AMD EPYC).", "force constants on the learned potential PET-MAD, from which DFT's optimiser starts, 16 runs (215 to 217 atoms): 61 to 519 s each on 8 vCPUs (AMD EPYC, Intel Xeon).", "r²SCAN relaxations of forms, paths and saddles in the DFT code, 22 runs (215 to 217 atoms): 10 to 170 s each on one H100.", "r²SCAN single point, with a search for lower electronic states, in the DFT code, 24 runs (107 to 217 atoms): 41 to 81 s each on one H100.", "PBEsol stresses of the perfect crystal, for its lattice, in the DFT code (1 atoms): 4 s on 16 vCPUs (AMD EPYC).", "PBEsol single point, with a search for lower electronic states, in the DFT code, 10 runs (215 to 217 atoms): 32 to 38 s each on one H100.", "RPBE stresses of the perfect crystal, for its lattice, in the DFT code (1 atoms): 5 s on 16 vCPUs (AMD EPYC).", "RPBE single point, with a search for lower electronic states, in the DFT code, 10 runs (215 to 217 atoms): 35 to 46 s each on one H100.", "r²SCAN single point, with a search for lower electronic states, in the DFT code, 4 runs (107 to 216 atoms): 30 to 57 s each on one H200.", "PBEsol single point, with a search for lower electronic states, in the DFT code (216 atoms): 32 s on one H200.", "RPBE single point, with a search for lower electronic states, in the DFT code (216 atoms): 31 s on one H200.", "r²SCAN relaxations of forms, paths and saddles in the DFT code, 4 runs (107 to 108 atoms): 102 to 197 s each on 8 vCPUs (AMD EPYC).", "PBEsol single point, with a search for lower electronic states, in the DFT code, 4 runs (107 to 108 atoms): 311 to 346 s each on 8 vCPUs (AMD EPYC).", "RPBE single point, with a search for lower electronic states, in the DFT code, 4 runs (107 to 108 atoms): 335 to 354 s each on 8 vCPUs (AMD EPYC).", "r²SCAN single point, with a search for lower electronic states, in the DFT code (108 atoms): 371 s on 16 vCPUs (AMD EPYC)."]}